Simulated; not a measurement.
{"formula": "K5Hf2F13", "space_group": "C2/m", "property": "orbital make-up of the electronic states", "method": {"name": "r²SCAN, with Löwdin's projections of the states", "program": "our DFT code", "known_error": "In our tests on 61 crystals, our DFT code and VASP agreed within 0.05 eV on a centre and 1 point on a share nine times in ten, but another choice of orbitals often changes a share by 10 to 60% of itself, and typically moves a centre by 0.1 eV, or by 0.3 for an early metal's d and 0.7 for a metal's p."}, "notes": ["Our DFT code projects the states on free atoms' orbitals, made orthogonal by Löwdin's method, and our own script averages over energy, so counts and shares are approximate.", "A shell's centre is the mean energy of the middle 80% of its filled states, over all its element's atoms, and its marks are the means around their 10% and 90% points. Its count includes its share of the bonds, so a formally empty shell has one too.", "What a shell has below the lowest energy that is counted, as in the 2s bands of N, O and F, is left out, so its count can be short.", "Energies are from the valence-band top, and states are counted down to −12 eV, or −17 for K 3p. A shell may have gaps between its marks, so its centre is a mean and needn't be a level. Weight in a distant band can pull a mark far out, and the centre too.", "The shares of the highest filled and the lowest empty state are means over any states that are degenerate with them. Those within 0.3 eV can differ, since a flatter band nearby can outweigh that state.", "These states are calculated without spin–orbit coupling, which would split Hf 5d.", "The remaining notes are on the crystal's structure and ground state.", "The gap of a halide in r²SCAN is typically 25 to 35% too narrow, by our tests."], "caution": "Some of these results are doubtful; see the notes after them.", "structure": {"cell": {"a": 12.491, "b": 6.077, "c": 8.946, "beta": 97.6}, "sites": [["K", "2a", 0, 0, 0], ["K", "4i", 0.1553, 0, 0.4281], ["K", "4i", 0.2786, 0, 0.8421], ["Hf", "4i", 0.4268, 0, 0.2644], ["F", "2d", 0, 0.5, 0.5], ["F", "8j", 0.0505, 0.2834, 0.2532], ["F", "8j", 0.1322, 0.2968, 0.9106], ["F", "8j", 0.1713, 0.285, 0.6409]], "relaxed_in": "r²SCAN", "starting_structure": "a guess, made by putting other elements into another crystal's structure, and relaxing or resizing it with learned potentials"}, "values": {"filled_shells": {"K 3p": {"electrons_per_atom": 6.0, "centre_eV": -9.25, "lower_mark_eV": -9.4, "upper_mark_eV": -9.1}, "Hf 5d": {"electrons_per_atom": 1.4, "centre_eV": -2.44, "lower_mark_eV": -2.9, "upper_mark_eV": -2.0}, "F 2p": {"electrons_per_atom": 5.7, "centre_eV": -1.31, "lower_mark_eV": -2.6, "upper_mark_eV": -0.3}}, "shares_within_0.3_eV_of_the_valence_band_top_percent": {"F 2p": 99, "the rest": 1}, "shares_within_0.3_eV_of_the_conduction_band_bottom_percent": {"Hf 5d": 8, "F 2p": 2, "the rest": 90}, "shares_of_the_highest_filled_state_percent": {"F 2p": 99, "the rest": 1}, "shares_of_the_lowest_empty_state_percent": {"Hf 5d": 3, "F 2p": 1, "the rest": 96}}, "ground_state": {"method": "r²SCAN", "program": "our DFT code", "energy_above_hull_meV_per_atom": 1, "magnetic_order": "none"}, "notes_on_the_results": {"notes": ["The highest energy at which K 3p holds most of the states is −9.09 eV, and the next band begins 0.20 eV above that.", "The rest of the states lies in shells that aren't named, such as most elements' outer s, or in no orbital, as between the atoms. At the conduction-band bottom it is so large that the named shells are a poor description. Most metals' empty p shells aren't projected on, so their neighbours' counts and shares take in part of that weight."]}, "run_times": {"this_property": ["Our DFT code, r²SCAN single point with density of states (20 atoms, 75 k-points, 700-point k-mesh for the density of states): 31 s on 16 vCPUs (AMD EPYC)."]}}